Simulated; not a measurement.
{"property": "migration barrier, by several methods", "host": "InP", "host_structure": "zinc-blende", "defect": "interstitial V", "charge": 3, "unpaired_electrons": 2, "definition": "The highest point of the lowest path that was found on which the guest can travel without end in at least one direction, counted from the defect's lowest form (a form is a relaxed local minimum), at a fixed charge and spin. As for diffusion in equilibrium, the path needn't pass through that form, though a guest that starts there has to get out of it first. The guest may take a host atom's site while that atom stays beside it (within 3.3 Å for the lowest form, unless the path has a lower one, and about 4.7 Å on the way, or 0.3 Å more in the larger cell). It leaves out the energy to form the defect, and any trapping at others. That path is r²SCAN's, for travel in all three dimensions. A rough first look in r²SCAN tried the charges +4, +3, +2, +1 and 0. This one was taken as the lowest of those over part of the gap. It needn't be the stable one at a given Fermi level.", "in_every_method": "The structures are r²SCAN's, in fixed supercells on the host's r²SCAN lattice, and the other methods' values are at those. A method shares the doubts of those that it builds on. There is no zero-point, thermal or spin–orbit term, and the two functionals have no added dispersion term. The number of unpaired electrons is held. A charged cell has a uniform background, and no correction, which would nearly cancel in a barrier.", "check_against_measurements": "The measured barriers were of guests and vacancies, mostly in silicon, all under 2.1 eV, and none of a halogen. RPA+ and CCSD(T) came no nearer than r²SCAN. The search can miss a lower form or path, which no later method would mend, and a measured barrier can include trapping or be along a harder direction.", "methods": [{"method": "r²SCAN", "program": "dft", "how": "Plane-wave PAW DFT, on the host's r²SCAN lattice, with the supercell fixed and all atoms free. Forms were relaxed from many starts and joined by climbing-image elastic bands, in r²SCAN at 420 eV, in 64 sites with 2×2×2 k-points. The search then went on from its low forms and hops in 216 sites with one mean-value k-point. In all it took 42 relaxations and 12 bands in r²SCAN. r²SCAN's barrier is from single points on the deciding structures, at 520 eV with 2×2×2 k-points. Those runs were made earlier, and aren't among the times below.", "known_error": "It missed 20 measured barriers in covalent semiconductors by 0.11 eV on average (at worst 0.75 too low).", "doubts": ["Some of these results are doubtful; see the notes after them."], "barrier_eV": 1.23, "notes_on_the_results": {"doubts": ["The program warned of excitonic_instability at the lowest form or on the highest hop, so an electronic state may not be the lowest."]}}, {"method": "HSE06", "program": "dft", "how": "r²SCAN's value, plus the change from r²SCAN to HSE06 in self-consistent single points, in 64 sites at 520 eV with 2×2×2 k-points.", "known_error": "It missed 20 measured barriers in covalent semiconductors by 0.14 eV on average (at worst 0.76 too low).", "barrier_eV": 1.27}, {"method": "RPA+ on r²SCAN's orbitals", "program": "dft", "how": "r²SCAN's value, plus the change from r²SCAN to exact exchange with random-phase correlation and a local short-range correction, evaluated once on r²SCAN's orbitals. That is for the whole cell of 64 sites at 500 eV, without the cores' correlation, at the one k-point (½, ½, 0).", "known_error": "It missed 19 measured barriers in covalent semiconductors by 0.11 eV on average (at worst 0.78 too low). Another k-point moved its change by up to 0.24 eV in a test with a small gap, and by 0.03 or less in four others.", "barrier_eV": 1.23, "each_run_with_its_scf": ["29.2 minutes on 32 vCPUs, with 26 GiB", "25.8 minutes on 32 vCPUs, with 26 GiB"]}, {"method": "RPA+ on HSE06's orbitals", "program": "dft", "how": "HSE06's value, plus the change from HSE06 to exact exchange with random-phase correlation and a local short-range correction, evaluated once on HSE06's orbitals. That is for the whole cell of 64 sites at 500 eV, without the cores' correlation, at the one k-point (½, ½, 0).", "known_error": "It missed 20 measured barriers in covalent semiconductors by 0.11 eV on average (at worst 0.77 too low). Other k-points moved its change by up to 0.05 eV in five hops in Si and Ge.", "barrier_eV": 1.24, "each_run_with_its_scf": ["38.2 minutes on 32 vCPUs, with 39 GiB", "42.6 minutes on 32 vCPUs, with 39 GiB"]}, {"method": "CCSD(T) embedded in RPA+", "program": "dft", "how": "The value in RPA+ on HSE06's orbitals, plus the change when coupled cluster with singles, doubles and perturbative triples replaces it for 42 electrons on and around 1 V and 4 P, in the same cell and at the same k-point. It keeps about 8 to 11 virtual natural orbitals for each occupied one, with an MP2 correction for more. The rest of the crystal stays in RPA+.", "known_error": "It missed 20 measured barriers in covalent semiconductors by 0.11 eV on average (at worst 0.73 too low). A larger region or more virtual orbitals moved it by up to 0.03 eV in five simple closed-shell hops.", "barrier_eV": 1.33, "each_run_with_its_scf_and_rpa": ["91.8 minutes on 60 vCPUs, with 54 GiB", "80.7 minutes on 60 vCPUs, with 54 GiB"]}], "warnings_in_those_runs": {"correlation_precision": "With these settings, the correlated method runs partly below double precision."}, "structures": {"about": "r²SCAN's places in the smaller cell, in Å, of the atoms near the change, at the minimum and then at the saddle, where like atoms are paired by nearness. The saddle needn't lie beside the minimum, so the arrows needn't show a single hop, and an atom's periodic image may be nearer to the guest than the place that is shown. A star marks CCSD(T)'s region.", "unit_cell_ang": [[5.907, 0.0, 0.0], [0.0, 5.907, 0.0], [0.0, 0.0, 5.907]], "supercell_ang": [[0.0, 0.0, 11.814], [11.814, 0.0, 0.0], [0.0, 11.814, 0.0]], "atoms": ["V* 0.00 0.00 0.00 → -1.03 1.03 1.03", "P* 1.41 1.41 1.41 → 1.33 1.45 1.45", "P* -1.41 -1.41 1.41 → -1.45 -1.33 1.45", "P* -1.41 1.41 -1.41 → -1.45 1.45 -1.33", "P* 1.41 -1.41 -1.41 → 1.50 -1.50 -1.50", "In -3.13 0.00 0.00 → -3.31 -0.12 -0.12", "In 0.00 3.13 0.00 → 0.12 3.31 -0.12", "In 0.00 0.00 3.13 → 0.13 -0.13 3.31", "In 3.13 0.00 0.00 → 2.93 -0.03 -0.03", "In 0.00 0.00 -3.13 → 0.03 -0.03 -2.93", "In 0.00 -3.13 0.00 → 0.03 -2.94 -0.03"]}, "run_times": ["r²SCAN single point, in the DFT code, 2 runs (65 atoms): 59 to 86 s each on 16 vCPUs (AMD EPYC).", "HSE06 single point, in the DFT code, 2 runs (65 atoms): 410 to 505 s each on 16 vCPUs (AMD EPYC).", "RPA+ single point on r²SCAN's orbitals, in the DFT code, 2 runs (65 atoms): 1,548 to 1,756 s each on 32 vCPUs (AMD EPYC).", "RPA+ single point on HSE06's orbitals, in the DFT code, 2 runs (65 atoms): 2,292 to 2,561 s each on 32 vCPUs (AMD EPYC).", "CCSD(T) within RPA+ single point on HSE06's orbitals, in the DFT code, with no result, 2 runs (65 atoms): 3,599 to 3,658 s each on 32 vCPUs (AMD EPYC).", "CCSD(T) within RPA+ single point on HSE06's orbitals, in the DFT code, 2 runs (65 atoms): 4,843 to 5,511 s each on 60 vCPUs (Intel Xeon)."]}